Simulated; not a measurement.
{"material": "I4₁/amd ZrSiO₄(110) on C2/c YNbO₄(010)", "family": "junctions of semiconductors and insulators", "design": {"substrate": "YNbO4", "film": "ZrSiO4", "fit": 1}, "method": "One abrupt interface between two stoichiometric slabs in vacuum, at 0 K, with the film strained to the substrate. Indices are on the axes of each space group's standard setting. Each crystal was relaxed beforehand in r²SCAN+rVV10 in VASP. The learned potential PET-MAD ranked its faces and endings, and with D3 chose the arrangement, and but for magnetic metals and some other magnets set the film's thinning and inner displacements and each slab's far face, which DFT holds as they are. r²SCAN+rVV10 in our DFT code (PAW, 480 eV, dipole correction) relaxed up to 6 Å on each side of the interface, and the same atoms of each slab alone, for up to three pairs of endings. The values are those of the pair with the highest work of separation less the cost of its two cuts, which is the potential's less what the bare slabs gain in DFT. Band edges are those of the unstrained bulk crystals in HSE06, plus any spin–orbit shift from r²SCAN in VASP, lined up by the atoms' potentials in each slab's middle, and followed to the interface along any field there.", "check_against_measurements": {"summary": "The valence offsets were compared with published measurements on 103 pairs, whatever face was measured, and the conduction offsets on 40, many of them derived from measured gaps. They were 0.91 and 0.93 eV off (root mean square). Half of the valence offsets were within 0.38 eV, but 19 missed by over 1 eV, and the worst by 3.9 eV. Sorted afterwards, those with a face that is said to be made neutral by a partly filled plane, or with a warning of a field, did no better than predicting no change, and those with a gap of over 6 eV were about 1.2 eV off. The work and the dipole are unchecked. About a fifth of the library was added after this comparison: most of its magnets, ordered alloys and semimetals, every crystal of over 24 atoms, and those with Pr, Nd or a noble gas.", "properties": {"valence offset": {"bar": "missed, with a mean error in a change of 0.92 eV, against a bar of 0.35 and 1.76 for predicting no change", "least_change_taken_as_resolved": "0.95 eV"}, "conduction offset": {"bar": "missed, with a mean error in a change of 0.70 eV, against a bar of 0.35 and 1.42 for predicting no change", "least_change_taken_as_resolved": "0.95 eV"}}}, "known_limit": "Our DFT code often warns that a k-mesh, which is shifted off Γ, lacks the crystal's symmetry. For 107 bulk crystals with that warning, the HSE06 gaps were within 0.1 eV of VASP's. Its effect on the slabs is untested.", "warnings": ["Nothing tests how far the two crystals would react in time, or whether this interface could be grown. Other faces, endings or oxygen contents can give very different values."], "substrate": {"formula": "YNbO4", "space_group": "C2/c", "lattice_lengths_A": [7.042, 10.927, 5.073], "face": "(010)", "cells_in_the_ending": 1, "outer_planes_before_relaxing": "O₂, YNb at 1.0 Å, O₂ at 2.0 Å, O₂ at 2.7 Å", "on_the_relaxed_bare_face": "each element's outermost atom lies at a depth of 0.0 Å for O, 1.0 Å for Y and 1.1 Å for Nb", "hse06_gap_eV": 5.18, "r2scan_rvv10_gap_without_spin_orbit_coupling_eV": 4.1, "spin_orbit_coupling_included": true, "bare_ionisation_energy_eV": 8.47, "bare_electron_affinity_eV": 3.29}, "film": {"formula": "ZrSiO4", "space_group": "I4_1/amd", "lattice_lengths_A": [6.605, 6.605, 5.99], "face": "(110)", "cells_in_the_ending": 1, "outer_planes_before_relaxing": "O₂, ZrSi at 0.9 Å, O₂ at 1.7 Å, O₂ at 2.3 Å", "on_the_relaxed_bare_face": "each element's outermost atom lies at a depth of 0.0 Å for O, 0.8 Å for Si and 1.1 Å for Zr", "note": "The lattice lengths are the unstrained crystal's, and the bare levels the strained film's.", "hse06_gap_eV": 6.49, "r2scan_rvv10_gap_without_spin_orbit_coupling_eV": 5.27, "spin_orbit_coupling_included": true, "bare_ionisation_energy_eV": 9.28, "bare_electron_affinity_eV": 2.79}, "fit": "2 cells of ZrSiO₄(110) on 2 of YNbO₄(010), with [1-1-1] along [101], in 53.5 Å² and 192 atoms; the film is strained by +0.4% and −4.8% in the plane and +2.9% along its normal", "values": {"valence_offset_eV": -0.21, "conduction_offset_eV": 1.1, "work_of_separation_J_per_m2": 1.01, "shortest_distance_across_A": 2.08, "interface_dipole_eV": 0.6, "alignment": "straddling (type I), with the lower conduction edge in YNbO₄ and the higher valence edge in YNbO₄"}, "standard_errors": {}, "definitions": {"valence_offset_eV": "The film's valence edge less the substrate's.", "conduction_offset_eV": "The film's conduction edge less the substrate's.", "work_of_separation_J_per_m2": "The energy to part the interface into two relaxed slabs, with the film still strained.", "shortest_distance_across_A": "The shortest distance between an atom of the substrate and one of the film.", "interface_dipole_eV": "How far joining raises the film's levels against the substrate's, from where a common vacuum level puts them."}, "search": ["the learned potential PET-MAD, with D3's dispersion, relaxed 32 placings, and has a work of separation of 1.04 J/m² for this one", "YNbO₄ ends, before relaxing and in one cell of its face, in O₂, YNb at 1.0 Å, O₂ at 2.0 Å, O₂ at 2.7 Å", "ZrSiO₄ ends, before relaxing and in one cell of its face, in O₂, ZrSi at 0.9 Å, O₂ at 1.7 Å, O₂ at 2.3 Å"], "other_endings": [], "bonding": "shortest distance across 2.08 Å (Zr–O, the film's atom first); contacts within 1.17 times their covalent radii and 0.7 Å of both atoms' shortest: Zr–O 7.5 per nm² at 2.08–2.46 Å, O–Nb 3.7 per nm² at 2.22–2.43 Å, O–Y 5.6 per nm² at 2.29–2.48 Å, Si–Y 1.9 per nm² at 2.92 Å", "structure": {"cell_A": [[0.401, 5.27, 0.0], [-10.146, 0.0, 0.0], [0.0, 0.0, 53.76]], "symbols": "O O Y Nb O O O O Nb Y O O O O Y Nb O O O O Nb Y O O O O Y Nb O O O O Nb Y O O O O Y Nb O O O O Nb Y O O O O Y Nb O O O O Nb Y O O O O Y Nb O O O O Nb Y O O O O Y Nb O O O O Nb Y O O O O Y Nb O O O O Nb Y O O O O Zr Si O O O O Zr Si O O O O Zr Si O O O O Zr Si O O O O Zr Si O O O O Zr Si O O O O Zr Si O O O O Zr Si O O O O Zr Si O O O O Zr Si O O O O Zr Si O O O O Zr Si O O O O Zr Si O O O O Zr Si O O O O Zr Si O O O O Zr Si O O", "substrate_atoms": 96, "positions_from_the_learned_potential_A": [[0.15, 4.18, 6.6], [-2.28, 1.1, 6.6], [-3.6, 2.64, 7.59], [-1.27, 0.0, 7.65], [-2.09, 4.0, 8.48], [-0.04, 1.26, 8.48], [-2.63, 1.31, 9.29], [-4.57, 3.96, 9.29], [-3.8, 0.0, 10.06], [-1.07, 2.64, 10.31], [-5.01, 0.84, 11.19], [-2.2, 4.43, 11.18], [-2.41, 1.79, 12.07], [-4.8, 3.48, 12.07], [-0.87, 5.27, 12.97], [-3.6, 2.64, 13.21], [-4.76, 1.34, 14.03], [-2.44, 3.93, 14.03], [0.09, 3.93, 14.72], [-2.23, 1.34, 14.72], [-1.07, 2.64, 15.54], [-3.8, 0.0, 15.79], [-2.26, 3.48, 16.68], [0.13, 1.79, 16.68], [0.33, 4.43, 17.53], [-2.46, 0.84, 17.53], [-3.6, 2.64, 18.43], [-0.87, 5.27, 18.67], [-2.03, 3.97, 19.49], [-0.11, 1.3, 19.49], [-2.64, 1.3, 20.19], [-4.56, 3.97, 20.19], [-3.8, 0.0, 21.01], [-1.07, 2.64, 21.25], [-5.0, 0.84, 22.15], [-2.21, 4.43, 22.15], [-2.42, 1.77, 22.99], [-4.8, 3.46, 22.99], [-1.27, 0.0, 23.87], [-3.65, 2.56, 24.13], [-4.73, 1.22, 25.01], [-2.42, 3.82, 24.91], [0.13, 4.01, 25.53], [-2.22, 1.3, 25.72], [-1.01, 2.65, 26.41], [-3.37, 4.98, 26.6], [-1.66, 4.07, 27.53], [-9.85, 2.2, 27.6], [-4.92, 4.18, 6.6], [-7.35, 1.1, 6.6], [-8.68, 2.64, 7.59], [-6.34, 0.0, 7.65], [-7.16, 4.0, 8.48], [-5.11, 1.26, 8.48], [-7.7, 1.31, 9.29], [-9.65, 3.96, 9.29], [-8.88, 0.0, 10.06], [-6.14, 2.64, 10.31], [0.06, 0.84, 11.19], [-7.27, 4.43, 11.18], [-7.48, 1.79, 12.07], [-9.87, 3.48, 12.07], [-5.94, 5.27, 12.97], [-8.68, 2.64, 13.21], [-9.84, 1.34, 14.03], [-7.52, 3.93, 14.03], [-4.98, 3.93, 14.72], [-7.3, 1.34, 14.72], [-6.14, 2.64, 15.54], [-8.88, 0.0, 15.79], [-7.33, 3.48, 16.68], [-4.95, 1.79, 16.68], [-4.75, 4.43, 17.53], [-7.54, 0.84, 17.53], [-8.68, 2.64, 18.43], [-5.94, 5.27, 18.67], [-7.1, 3.97, 19.49], [-5.18, 1.3, 19.49], [-7.72, 1.3, 20.19], [-9.64, 3.97, 20.19], [-8.88, 0.0, 21.01], [-6.14, 2.64, 21.25], [-10.07, 0.84, 22.15], [-7.28, 4.43, 22.15], [-7.46, 1.83, 23.03], [-9.84, 3.49, 22.95], [-5.96, 5.26, 23.91], [-8.64, 2.75, 24.15], [-9.89, 1.47, 24.96], [-7.57, 4.09, 24.98], [-5.01, 3.76, 25.59], [-7.29, 1.45, 25.64], [-5.91, 2.36, 26.66], [-8.96, 0.17, 26.57], [-6.99, 2.53, 28.12], [-5.27, 0.82, 27.61], [-4.71, 4.91, 47.16], [-1.85, 4.96, 47.16], [-1.04, 0.98, 46.1], [-3.28, 4.94, 46.37], [-3.7, 3.67, 45.39], [-3.27, 0.94, 45.39], [-5.6, 2.22, 44.63], [-1.37, 2.38, 44.64], [-3.48, 2.3, 43.82], [-0.85, 3.62, 43.74], [-4.77, 0.72, 42.91], [-2.2, 3.88, 42.9], [-2.4, 1.25, 42.28], [-4.57, 3.35, 42.28], [-3.28, 4.94, 41.38], [-1.05, 0.98, 41.42], [-1.19, 5.04, 40.52], [-5.38, 4.83, 40.52], [-2.94, 3.52, 39.86], [-4.02, 1.08, 39.86], [-0.85, 3.62, 39.0], [-3.48, 2.3, 38.96], [-2.13, 2.04, 38.1], [-4.83, 2.55, 38.09], [-4.63, 5.19, 37.48], [-1.93, 4.68, 37.47], [-5.92, 3.62, 36.57], [-3.28, 4.93, 36.62], [-3.82, 3.72, 35.71], [-3.14, 0.88, 35.71], [-5.58, 2.2, 35.05], [-1.39, 2.4, 35.05], [-3.48, 2.3, 34.19], [-0.85, 3.62, 34.15], [-4.79, 0.73, 33.26], [-2.19, 3.88, 33.27], [-2.44, 1.24, 32.59], [-4.53, 3.38, 32.64], [-3.27, 4.95, 31.67], [-1.05, 0.94, 31.81], [-1.15, 4.99, 30.89], [-5.36, 4.79, 30.85], [-2.89, 3.57, 30.14], [-4.17, 1.25, 30.02], [-6.26, 1.04, 29.44], [-3.43, 2.4, 29.12], [-2.03, 1.84, 28.53], [-4.31, 3.15, 27.97], [0.16, 2.27, 47.16], [-7.12, 2.33, 47.16], [-5.92, 3.62, 46.1], [-8.55, 2.3, 46.37], [-8.97, 1.03, 45.39], [-8.14, 3.57, 45.39], [-0.32, 4.86, 44.63], [-6.24, 5.02, 44.64], [-8.36, 4.94, 43.82], [-6.12, 0.98, 43.74], [-9.64, 3.35, 42.91], [-7.47, 1.25, 42.9], [-7.27, 3.88, 42.28], [-9.84, 0.72, 42.28], [-8.55, 2.3, 41.38], [-5.92, 3.62, 41.42], [-6.46, 2.4, 40.52], [-0.51, 2.2, 40.52], [-8.22, 0.88, 39.86], [-8.9, 3.72, 39.86], [-6.12, 0.98, 39.0], [-8.35, 4.93, 38.96], [-7.0, 4.68, 38.1], [-9.7, 5.19, 38.09], [-9.91, 2.56, 37.48], [-7.2, 2.04, 37.47], [-1.05, 0.98, 36.57], [-8.56, 2.3, 36.62], [-9.1, 1.09, 35.71], [-8.02, 3.52, 35.71], [-0.31, 4.83, 35.05], [-6.26, 5.04, 35.05], [-8.36, 4.94, 34.19], [-6.12, 0.98, 34.15], [-9.63, 3.34, 33.32], [-7.49, 1.26, 33.34], [-7.25, 3.92, 32.69], [-9.88, 0.7, 32.72], [-8.56, 2.28, 31.84], [-5.9, 3.63, 31.83], [-6.47, 2.38, 31.0], [-0.48, 2.17, 30.95], [-8.27, 0.78, 30.43], [-8.8, 3.58, 30.26], [-0.77, 3.48, 29.38], [-8.37, 4.89, 29.43], [-7.15, 5.01, 28.36], [-9.69, 4.99, 28.51]], "relaxed_positions_A": [[0.15, 4.18, 6.6], [-2.28, 1.1, 6.6], [-3.6, 2.64, 7.59], [-1.27, 0.0, 7.65], [-2.09, 4.0, 8.48], [-0.04, 1.26, 8.48], [-2.63, 1.31, 9.29], [-4.57, 3.96, 9.29], [-3.8, 0.0, 10.06], [-1.07, 2.64, 10.31], [-5.01, 0.84, 11.19], [-2.2, 4.43, 11.18], [-2.41, 1.79, 12.07], [-4.8, 3.48, 12.07], [-0.87, 5.27, 12.97], [-3.6, 2.64, 13.21], [-4.76, 1.34, 14.03], [-2.44, 3.93, 14.03], [0.09, 3.93, 14.72], [-2.23, 1.34, 14.72], [-1.07, 2.64, 15.54], [-3.8, 0.0, 15.79], [-2.26, 3.48, 16.68], [0.13, 1.79, 16.68], [0.33, 4.43, 17.53], [-2.46, 0.84, 17.53], [-3.6, 2.64, 18.43], [-0.87, 5.27, 18.67], [-2.03, 3.97, 19.49], [-0.11, 1.3, 19.49], [-2.64, 1.3, 20.19], [-4.56, 3.97, 20.19], [-3.8, 0.0, 21.01], [-1.07, 2.64, 21.25], [-5.0, 0.84, 22.15], [-2.21, 4.43, 22.15], [-2.43, 1.77, 22.99], [-4.8, 3.46, 22.98], [-1.26, -0.0, 23.87], [-3.65, 2.56, 24.12], [-4.74, 1.23, 25.01], [-2.42, 3.81, 24.91], [0.13, 4.0, 25.53], [-2.23, 1.29, 25.71], [-1.03, 2.64, 26.42], [-3.36, 4.99, 26.6], [-1.65, 4.09, 27.52], [-9.83, 2.2, 27.58], [-4.92, 4.18, 6.6], [-7.35, 1.1, 6.6], [-8.68, 2.64, 7.59], [-6.34, 0.0, 7.65], [-7.16, 4.0, 8.48], [-5.11, 1.26, 8.48], [-7.7, 1.31, 9.29], [-9.65, 3.96, 9.29], [-8.88, 0.0, 10.06], [-6.14, 2.64, 10.31], [0.06, 0.84, 11.19], [-7.27, 4.43, 11.18], [-7.48, 1.79, 12.07], [-9.87, 3.48, 12.07], [-5.94, 5.27, 12.97], [-8.68, 2.64, 13.21], [-9.84, 1.34, 14.03], [-7.52, 3.93, 14.03], [-4.98, 3.93, 14.72], [-7.3, 1.34, 14.72], [-6.14, 2.64, 15.54], [-8.88, 0.0, 15.79], [-7.33, 3.48, 16.68], [-4.95, 1.79, 16.68], [-4.75, 4.43, 17.53], [-7.54, 0.84, 17.53], [-8.68, 2.64, 18.43], [-5.94, 5.27, 18.67], [-7.1, 3.97, 19.49], [-5.18, 1.3, 19.49], [-7.72, 1.3, 20.19], [-9.64, 3.97, 20.19], [-8.88, 0.0, 21.01], [-6.14, 2.64, 21.25], [-10.07, 0.84, 22.15], [-7.28, 4.43, 22.15], [-7.47, 1.83, 23.03], [-9.84, 3.49, 22.95], [-5.96, 5.26, 23.91], [-8.64, 2.75, 24.16], [-9.9, 1.47, 24.96], [-7.56, 4.08, 24.98], [-5.01, 3.77, 25.59], [-7.31, 1.45, 25.64], [-5.92, 2.37, 26.64], [-8.96, 0.16, 26.56], [-6.99, 2.53, 28.11], [-5.28, 0.82, 27.59], [-4.7, 4.91, 47.15], [-1.84, 4.96, 47.15], [-1.04, 0.99, 46.09], [-3.27, 4.94, 46.36], [-3.69, 3.67, 45.38], [-3.26, 0.94, 45.39], [-5.59, 2.23, 44.62], [-1.36, 2.38, 44.63], [-3.48, 2.3, 43.81], [-0.84, 3.62, 43.73], [-4.76, 0.72, 42.9], [-2.19, 3.89, 42.89], [-2.39, 1.25, 42.27], [-4.56, 3.35, 42.27], [-3.27, 4.94, 41.37], [-1.04, 0.99, 41.41], [-1.18, 5.04, 40.51], [-5.37, 4.84, 40.51], [-2.94, 3.52, 39.85], [-4.02, 1.09, 39.85], [-0.84, 3.62, 38.99], [-3.48, 2.3, 38.95], [-2.12, 2.05, 38.09], [-4.82, 2.56, 38.09], [-4.62, 5.19, 37.47], [-1.92, 4.68, 37.47], [-5.91, 3.62, 36.56], [-3.27, 4.94, 36.61], [-3.82, 3.72, 35.7], [-3.14, 0.88, 35.7], [-5.57, 2.2, 35.04], [-1.38, 2.41, 35.04], [-3.48, 2.3, 34.18], [-0.84, 3.62, 34.14], [-4.78, 0.74, 33.25], [-2.18, 3.89, 33.26], [-2.44, 1.25, 32.58], [-4.52, 3.38, 32.63], [-3.26, 4.95, 31.66], [-1.04, 0.95, 31.8], [-1.15, 5.0, 30.88], [-5.35, 4.8, 30.84], [-2.87, 3.56, 30.13], [-4.15, 1.24, 29.99], [-6.25, 1.04, 29.42], [-3.41, 2.4, 29.1], [-2.02, 1.85, 28.49], [-4.31, 3.15, 27.96], [0.17, 2.27, 47.15], [-7.11, 2.33, 47.15], [-5.91, 3.62, 46.09], [-8.55, 2.3, 46.36], [-8.96, 1.03, 45.38], [-8.14, 3.58, 45.39], [-0.32, 4.86, 44.62], [-6.24, 5.02, 44.63], [-8.35, 4.94, 43.81], [-6.11, 0.99, 43.73], [-9.63, 3.35, 42.9], [-7.46, 1.25, 42.89], [-7.26, 3.88, 42.27], [-9.83, 0.72, 42.27], [-8.55, 2.3, 41.37], [-5.91, 3.62, 41.41], [-6.45, 2.41, 40.51], [-0.5, 2.2, 40.51], [-8.21, 0.88, 39.85], [-8.89, 3.72, 39.85], [-6.11, 0.99, 38.99], [-8.35, 4.94, 38.95], [-7.0, 4.68, 38.09], [-9.7, 5.19, 38.09], [-9.9, 2.56, 37.47], [-7.2, 2.05, 37.47], [-1.04, 0.99, 36.56], [-8.55, 2.3, 36.61], [-9.09, 1.09, 35.7], [-8.01, 3.52, 35.7], [-0.3, 4.84, 35.04], [-6.25, 5.04, 35.04], [-8.35, 4.94, 34.18], [-6.11, 0.98, 34.14], [-9.62, 3.34, 33.31], [-7.48, 1.27, 33.33], [-7.24, 3.92, 32.67], [-9.88, 0.7, 32.72], [-8.55, 2.28, 31.83], [-5.9, 3.63, 31.82], [-6.46, 2.38, 30.98], [-0.47, 2.18, 30.94], [-8.25, 0.77, 30.43], [-8.79, 3.58, 30.24], [-0.76, 3.5, 29.37], [-8.35, 4.89, 29.42], [-7.14, 5.02, 28.35], [-9.68, 5.01, 28.51]], "largest_force_eV_per_A": 0.048}, "run_times": ["structure search with the learned potential PET-MAD and D3 (192 atoms): 654 s on 16 vCPUs (AMD EPYC).", "r²SCAN+rVV10 potentials and edges of a bulk crystal in our DFT code, 2 runs (12 atoms): 5 s each on 16 vCPUs (AMD EPYC).", "HSE06 band edges of a bulk crystal in our DFT code, 2 runs (12 atoms): 9 to 24 s each on 16 vCPUs (AMD EPYC, Intel Xeon).", "r²SCAN+rVV10 relaxation of a slab in our DFT code, 3 runs (96 to 192 atoms): 47 to 645 s each on 16 vCPUs (AMD EPYC, Intel Xeon).", "r²SCAN+rVV10 single point of a slab in our DFT code, 3 runs (96 to 192 atoms): 29 to 145 s each on 16 vCPUs (AMD EPYC)."]}